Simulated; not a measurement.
{"subject": "a clean grain boundary", "material": "TiSi2 (C54)", "boundary": "(331) twin boundary", "method": "Plane-wave PAW DFT in our DFT code, at 0 K, without vibrations or spin–orbit coupling. The cell is a periodic bicrystal of 108 atoms, with two equivalent boundaries about 12 Å apart. r²SCAN relaxed its atoms (to 0.01 eV/Å, from a shaken start in place of the program's test for saddles) and its third vector, with the other two held at r²SCAN's bulk lattice. The boundary's energy is the bicrystal's excess over the perfect crystal, on the same k-points in the plane. The work of separation is the energy to part one boundary into two faces in the same repeat, so it has no plastic work and no larger reconstruction. The faces are as the cut leaves them, and may keep part of the boundary. r²SCAN relaxed the faces on a coarser mesh, and their energy is on the bicrystal's. The values in PBEsol and RPBE are single points on r²SCAN's structures, scaled evenly to each method's own bulk volume. The bicrystal's mesh has 54 k-points, a Gaussian smearing of 0.15 eV is extrapolated to none, and the smooth cutoff's middle is 450 eV in r²SCAN, 450 eV in PBEsol and 450 eV in RPBE. The search for lower electronic states was on for these energies.", "search": "Potentials only proposed the structures. 602 trials, many with annealing, varied the grains' slide and the boundary's number of atoms, in repeats of up to 2 coincidence cells, at the crystal's own composition. Most ran on the learned potential NEP89, and the learned potential PET-MAD ranked the best. The first two searches, which were independent, ended on the same energy. r²SCAN relaxed 4 candidates, and this is the lowest that ended soundly, or the simplest within 0.003 J/m² plus 0.7% of it. The cut is the weakest that the potential found among 110 flat and wavy ones, with the two weakest compared in r²SCAN.", "lab_check": "Our energies of conducting compounds' boundaries have no lab check, as we found no usable measurement.", "our_tests": "These are of samples from all our crystals. Of 62 boundaries searched again, about three times as long and from other seeds, 4 fell by 3 to 5% in energy and no other by over 1%. In 30, grains 1.7 times as thick changed the energy by 1.3% on average (at most 6.5%), and the excess volume by 0.03 Å (10% of its mean). Relaxing 13 again, with no symmetry and the program's own tolerances and test for saddles, left 12 within 0.5%, while one grain of the other transformed. On six, VASP's r²SCAN was within 3% of our DFT code's in the work of separation, and in the energy within 4%, or 0.003 J/m² for a twin of 0.02.", "doubts": ["Its work of separation is an upper bound, as a larger repeat or a further search may find a weaker cut."], "geometry": {"relation": "The upper grain is the lower one turned by 180° about the boundary's normal.", "disorientation_deg": 63, "lower_grain's_directions": {"x": "[1-10]"}, "r²SCAN_lattice_constants_A": [4.779, 8.228, 8.521], "space_group": "Fddd", "in_series": ["twins by 180° about the boundary's normal"]}, "boundary_energy_J_m2": {"r²SCAN": 0.984, "PBEsol": 0.97, "RPBE": 0.897}, "work_of_separation_J_m2": {"r²SCAN": 2.98, "PBEsol": 3.54, "RPBE": 2.59}, "agreement": "The methods agree on the sign of the boundary's energy, and span 9% of r²SCAN's value. The methods agree on the sign of the work of separation, and span 32% of r²SCAN's value.", "r²SCAN_form": {"about": "A bond joins unlike atoms within 3.47 Å, so any between like atoms go uncounted. An atom is disturbed if its nearest shells, of twelve or more atoms, lie, as a root mean square, over a tenth of the shortest bond from their places in either grain. A hole's radius is the distance from its middle to the nearest nucleus. Counts are for one boundary.", "excess_volume_A3_per_A2": 0.01, "repeat_in_coincidence_cells": 1, "repeat's_area_A2": 61.6, "the_boundary's_plane_is": "a glide plane", "disturbed_atoms_per_nm2": 26.0, "net_bonds_missing_per_nm2": 3.2, "bonds_cut_in_separation_per_nm2": 30.8, "shortest_distances_A": {"bicrystal": {"Si–Si": 2.47, "Si–Ti": 2.47, "Ti–Ti": 2.89}, "bulk": {"Si–Si": 2.52, "Si–Ti": 2.55, "Ti–Ti": 3.19}}, "roomiest_hole's_radius_A": {"bicrystal": 1.87, "bulk": 1.74}}, "r²SCAN_sites": {"about": "The 12 most disturbed of the boundary's unlike sites, and then the bulk's.", "columns": ["element", "height_over_the_boundary_A", "in_each_repeat", "bonds", "shortest_bond_A", "mean_bond_A", "voronoi_volume_A3", "bader_charge_e"], "rows": [["Si", 0.55, 2, 4, 2.53, 2.66, 13.7, -0.52], ["Si", 0.66, 2, 6, 2.47, 2.68, 13.9, -0.78], ["Si", 0.78, 2, 5, 2.54, 2.71, 14.1, -0.6], ["Si", 0.71, 2, 5, 2.61, 2.74, 14.3, -0.53], ["Ti", 0.86, 2, 10, 2.48, 2.73, 14.5, 1.22], ["Ti", 0.59, 2, 10, 2.47, 2.67, 14.0, 1.21], ["Si", 1.92, 2, 4, 2.53, 2.62, 13.7, -0.6], ["Ti", 1.96, 2, 9, 2.5, 2.64, 14.0, 1.17], ["Si", 2.14, 2, 5, 2.56, 2.68, 13.9, -0.54], ["Si", 1.94, 2, 5, 2.57, 2.67, 13.9, -0.63], ["Ti", 2.15, 2, 10, 2.5, 2.69, 14.3, 1.24], ["Si", 2.27, 2, 5, 2.52, 2.67, 14.0, -0.63], ["Ti", "bulk", null, 10, 2.55, 2.67, 14.0, 1.25], ["Si", "bulk", null, 5, 2.55, 2.67, 13.9, -0.62]]}, "r²SCAN_other_forms": [{"repeat_in_coincidence_cells": 1, "boundary_energy_J_m2": 1.086, "excess_volume_A3_per_A2": 0.08}, {"repeat_in_coincidence_cells": 1, "boundary_energy_J_m2": 1.163, "excess_volume_A3_per_A2": 0.04}], "r²SCAN_structure": {"about": "The relaxed bicrystal, in Cartesian Å. One boundary lies at z = 12.25, and the other at about 0.", "cell": [[4.758, 0.0, 0.0], [1.2, 12.948, 0.0], [0.0, 0.0, 24.492]], "atoms": ["Si 1.16 7.74 0.55", "Ti 4.80 12.06 0.59", "Si 2.41 3.53 0.66", "Si 0.40 1.37 0.71", "Si 4.05 5.68 0.78", "Ti 2.60 10.00 0.86", "Si 3.85 8.02 1.92", "Si 2.50 12.32 1.94", "Ti 5.04 3.65 1.96", "Si 1.65 5.82 2.14", "Ti 2.67 1.54 2.15", "Si 4.96 10.19 2.27", "Ti 1.48 8.17 3.17", "Si 5.03 12.50 3.25", "Si 2.67 3.85 3.29", "Ti 3.93 6.07 3.52", "Si 0.26 1.74 3.59", "Si 2.67 10.38 3.60", "Si 5.12 4.07 4.59", "Si 3.85 8.38 4.60", "Ti 2.63 12.71 4.63", "Si 2.69 1.96 4.92", "Si 1.50 6.30 4.93", "Ti 5.04 10.61 4.95", "Si 1.53 8.61 5.92", "Ti 2.69 4.29 5.96", "Si 4.99 12.93 6.00", "Si 3.95 6.49 6.24", "Ti 0.29 2.18 6.28", "Si 2.65 10.81 6.32", "Ti 3.90 8.81 7.30", "Si 1.48 0.18 7.32", "Si 5.04 4.51 7.33", "Ti 1.55 6.72 7.62", "Si 5.09 11.04 7.64", "Si 2.62 2.40 7.66", "Si 1.51 9.04 8.65", "Si 2.72 4.73 8.66", "Ti 3.81 0.41 8.72", "Si 0.31 2.62 8.96", "Si 3.91 6.92 9.00", "Ti 2.70 11.26 9.08", "Si 3.98 9.23 9.98", "Ti 5.07 4.93 10.10", "Si 1.33 0.65 10.10", "Ti 2.69 2.82 10.29", "Si 1.68 7.10 10.30", "Si 5.08 11.41 10.33", "Ti 1.58 9.42 11.39", "Si 3.69 0.80 11.47", "Si 2.58 5.11 11.54", "Si 0.56 2.94 11.59", "Ti 4.14 7.37 11.66", "Si 3.01 11.68 11.69", "Si 4.79 5.21 12.80", "Ti 1.16 0.89 12.83", "Si 3.54 9.41 12.90", "Si 5.56 11.58 12.95", "Si 1.91 7.27 13.03", "Ti 3.35 2.95 13.11", "Si 2.10 4.93 14.16", "Si 3.45 0.62 14.19", "Ti 0.92 9.29 14.20", "Si 4.31 7.12 14.39", "Ti 3.29 11.41 14.39", "Si 1.00 2.76 14.51", "Ti 4.48 4.78 15.42", "Si 0.93 0.44 15.49", "Si 3.29 9.09 15.54", "Ti 2.03 6.88 15.77", "Si 5.70 11.21 15.83", "Si 3.29 2.57 15.84", "Si 0.84 8.88 16.83", "Si 2.11 4.56 16.85", "Ti 3.33 0.24 16.87", "Si 3.26 10.99 17.17", "Si 4.46 6.65 17.18", "Ti 0.92 2.34 17.19", "Si 4.43 4.33 18.17", "Ti 3.27 8.65 18.21", "Si 0.97 0.02 18.25", "Si 2.01 6.46 18.49", "Ti 5.67 10.77 18.53", "Si 3.31 2.14 18.57", "Ti 2.06 4.14 19.54", "Si 4.47 12.77 19.56", "Si 0.91 8.43 19.57", "Ti 4.41 6.23 19.87", "Si 0.87 1.91 19.89", "Si 3.34 10.54 19.90", "Si 4.45 3.91 20.90", "Si 3.24 8.22 20.90", "Ti 2.15 12.54 20.97", "Si 5.65 10.33 21.20", "Si 2.05 6.03 21.25", "Ti 3.26 1.69 21.32", "Si 1.98 3.72 22.23", "Ti 0.89 8.02 22.34", "Si 4.63 12.30 22.35", "Ti 3.26 10.13 22.54", "Si 4.28 5.85 22.55", "Si 0.88 1.54 22.57", "Ti 4.38 3.52 23.63", "Si 2.27 12.15 23.71", "Si 3.38 7.84 23.78", "Si 5.39 10.01 23.83", "Ti 1.82 5.58 23.91", "Si 2.94 1.27 23.94"]}, "run_times": ["search for the boundary's low forms, on the learned potential NEP89 (in LAMMPS) and the learned potential PET-MAD, 2 runs: 647 to 903 s each on 16 vCPUs (AMD EPYC).", "r²SCAN relaxation of the bulk, in our DFT code (6 atoms): 95 s on 16 vCPUs (AMD EPYC).", "r²SCAN relaxation of one form of the boundary, with single points of it and of the perfect crystal, in our DFT code, 3 runs (108 atoms): 203 to 809 s each on 16 vCPUs (AMD EPYC, Intel Xeon).", "r²SCAN relaxation of one form of the boundary, with single points of it and of the perfect crystal, in our DFT code (216 atoms): 507 s on 32 vCPUs (AMD EPYC).", "r²SCAN single points of the bicrystal and the perfect crystal, in our DFT code, 3 runs (108 atoms): 308 to 332 s each on 32 vCPUs (AMD EPYC).", "search for the weakest cut, on the learned potential PET-MAD (108 atoms): 113 s on 16 vCPUs (AMD EPYC).", "r²SCAN relaxation and single point of the cleaved cell, in our DFT code, 2 runs (108 atoms): 317 to 457 s each on 32 vCPUs (AMD EPYC).", "PBEsol relaxation of the bulk, in our DFT code (6 atoms): 78 s on 16 vCPUs (AMD EPYC).", "PBEsol single points of the bicrystal and the perfect crystal, in our DFT code (108 atoms): 338 s on 16 vCPUs (AMD EPYC).", "PBEsol single point of the cleaved cell, in our DFT code (108 atoms): 209 s on 32 vCPUs (AMD EPYC).", "RPBE relaxation of the bulk, in our DFT code (6 atoms): 65 s on 16 vCPUs (AMD EPYC).", "RPBE single points of the bicrystal and the perfect crystal, in our DFT code (108 atoms): 320 s on 16 vCPUs (AMD EPYC).", "RPBE single point of the cleaved cell, in our DFT code (108 atoms): 280 s on 32 vCPUs (AMD EPYC)."]}